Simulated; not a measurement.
{"title": "Ordered monolayers of R–C≡CH (R = octadecyl) on Si(111), with one H on each top Si atom", "method": "Plane-wave PAW DFT in VASP 6.6.1, at 0 K with no vibrations. rev-vdW-DF2 relaxed the structures, and r²SCAN+rVV10, optB88-vdW and BEEF-vdW are single points on those. The three vdW-DFs use VASP's recommended PAW datasets at 500 eV, and r²SCAN+rVV10 harder ones at 600 eV. The single points have real-space projectors, a dipole correction and on a metal a finer mesh of k-points than the relaxations. Smearing is Gaussian, of 0.15 eV on a metal and otherwise 0.03, and energies are extrapolated to none. At each density, rigid molecules with extended chains were packed from random starts, the learned potential PET-MAD-S with D3 relaxed and varied the best of those, and DFT relaxed the lowest few. The free molecule is the lowest of up to four conformers, with its chain extended. Where a layer seemed to lie too high it had a further start, which was built from a like layer with another tail or on a like face, or came from a longer search on the potential.", "known_errors": "This kind of calculation missed our marks against measured monolayers, each of which was compared at its measured density, or else at the one with the lowest energy per molecule. For 33 layers the change of work function was off by 0.5 to 0.6 eV (69 to 87%, by the functional), mostly too negative, which is about as poor as guessing one value. Only 8 of those were measured from a clean face, and there rev-vdW-DF2 was off by 0.4 eV (56%). The tilts of 22 were off by 23° (109%), mostly too large. The thicknesses of 13 were off by 18%, and the densities of 18 by 19%, both mostly too small. The energies are unchecked. A second, harder search of 55 random layers found a packing over 0.1 eV lower for 3 of them, by up to 0.3 eV (16%). It moved their changes of work function, which depend strongly on the packing, by about 0.14 eV (12%) on average, and by up to 1.6 eV. Finer k-points moved 16 layers' energies by at most 0.02 eV (0.3% on average). The layer is a perfect crystal with at most three molecules in its cell, on a flat face. So small a cell can space the heads unevenly, which overstates a layer's crowding. A real layer has disordered chains, domains and pinholes, and may rebuild the face, as thiolates do on Cu, Ag and Au by binding adatoms. The search started from the stated form of the head, with acidic protons free to move, so another form may be lower. No barrier to forming the layer, or to its falling apart, was calculated. The energies leave out the entropy that a gas loses on binding, and any solvent, so they don't by themselves say which density forms. ", "face": {"name": "Si(111), with one H on each top Si atom", "made": "The slab was cut from the bulk crystal, with 3 bilayers and an H-capped back. The lowest bilayer and its H are held. It keeps the lattice constants of r²SCAN+rVV10, and was relaxed again in each layer's own cell."}, "molecule": {"formula": "C₂₀H₃₈", "smiles": "C#CCCCCCCCCCCCCCCCCCC", "R": "octadecyl"}, "equation": "Si–H* + R–C≡CH → Si–CH=CHR*", "notation": "* marks what is on the face, and a negative energy is downhill from the clean face and the gas. A tilt is from the face's normal, and the thickness runs from the clean face's highest atom to each molecule's highest, both other than H, and is averaged over the cell's molecules. The change of work function is that of the vacuum level over the face, against that under the slab. It leaves out band bending.", "layers": [{"molecules_per_nm²": 5.21, "area_per_molecule_Å²": 19.2, "molecules_in_the_cell": 2, "k_points": "2×5", "energy_of_the_equation_per_molecule_eV": {"rev-vdW-DF2": -3.56, "r²SCAN+rVV10": -3.7, "optB88-vdW": -4.22, "BEEF-vdW": -2.74}, "energy_per_area_in_rev-vdW-DF2_eV_per_nm²": -18.6, "change_of_work_function_eV": {"rev-vdW-DF2": -1.17, "r²SCAN+rVV10": -1.2, "optB88-vdW": -1.16, "BEEF-vdW": -1.17}, "tilt_of_each_tail_degrees": [32, 31], "thickness_Å": 22.4, "gauche_bonds_within_the_cell's_tails": 0, "each_molecule's_bonds_to_the_face_Å": ["C–Si 1.87", "C–Si 1.88"], "packings_relaxed_with_the_potential": 80, "DFT's_other_packings_above_it_eV_per_molecule": [0.04, 0.06, 0.82]}, {"molecules_per_nm²": 3.91, "area_per_molecule_Å²": 25.6, "molecules_in_the_cell": 2, "k_points": "2×3", "energy_of_the_equation_per_molecule_eV": {"rev-vdW-DF2": -3.51, "r²SCAN+rVV10": -3.61, "optB88-vdW": -4.13, "BEEF-vdW": -3.07}, "energy_per_area_in_rev-vdW-DF2_eV_per_nm²": -13.7, "change_of_work_function_eV": {"rev-vdW-DF2": -0.98, "r²SCAN+rVV10": -1.0, "optB88-vdW": -0.98, "BEEF-vdW": -0.98}, "tilt_of_each_tail_degrees": [47, 48], "thickness_Å": 18.4, "gauche_bonds_within_the_cell's_tails": 0, "each_molecule's_bonds_to_the_face_Å": ["C–Si 1.88", "C–Si 1.88"], "packings_relaxed_with_the_potential": 80, "DFT's_other_packings_above_it_eV_per_molecule": [0.0, 0.02]}, {"molecules_per_nm²": 3.13, "area_per_molecule_Å²": 32.0, "molecules_in_the_cell": 2, "k_points": "2×3", "energy_of_the_equation_per_molecule_eV": {"rev-vdW-DF2": -3.42, "r²SCAN+rVV10": -3.5, "optB88-vdW": -4.02, "BEEF-vdW": -2.99}, "energy_per_area_in_rev-vdW-DF2_eV_per_nm²": -10.7, "change_of_work_function_eV": {"rev-vdW-DF2": -0.87, "r²SCAN+rVV10": -0.88, "optB88-vdW": -0.86, "BEEF-vdW": -0.86}, "tilt_of_each_tail_degrees": [57, 58], "thickness_Å": 15.5, "gauche_bonds_within_the_cell's_tails": 0, "each_molecule's_bonds_to_the_face_Å": ["C–Si 1.87", "C–Si 1.87"], "packings_relaxed_with_the_potential": 80, "DFT's_other_packings_above_it_eV_per_molecule": [0.01, 0.03]}], "between_the_densities": {"molecules_per_nm²_with_the_lowest_energy_per_molecule": {"rev-vdW-DF2": 5.21, "r²SCAN+rVV10": 5.21, "optB88-vdW": 5.21, "BEEF-vdW": 3.91}, "one_density_is_within_0.05_eV_of_the_lowest_in_every_method": false, "energy_of_each_added_molecule_eV": {"from 3.13 to 3.91 per nm²": {"rev-vdW-DF2": -3.9, "r²SCAN+rVV10": -4.0, "optB88-vdW": -4.6, "BEEF-vdW": -3.4}, "from 3.91 to 5.21 per nm²": {"rev-vdW-DF2": -3.7, "r²SCAN+rVV10": -4.0, "optB88-vdW": -4.5, "BEEF-vdW": -1.8}}, "note": "An added molecule's energy is a small difference between two layers, which magnifies their errors several times."}, "structure_of_one_layer": {"molecules_per_nm²": 3.91, "cell_Å": [[-3.844, 6.657, 0.0], [-5.766, -3.329, 0.0], [0.0, 0.0, 54.0]], "atoms_Å": ["Si -5.77 1.11 2.50 held", "H -5.77 1.11 1.00 held", "Si -1.92 3.33 3.28 held", "Si -3.84 0.01 5.64", "Si -5.76 -1.11 6.41", "Si -1.95 -1.10 8.76", "Si -3.86 -2.22 9.59", "Si -3.84 -2.22 2.50 held", "H -3.84 -2.22 1.00 held", "Si 0.00 0.00 3.28 held", "Si -5.76 3.32 5.64", "Si -7.68 2.22 6.45", "Si -3.85 2.22 8.83", "Si -5.77 1.07 9.56", "H -5.75 1.02 11.07", "Si -1.92 1.11 2.50 held", "H -1.92 1.11 1.00 held", "Si -3.84 0.00 3.28 held", "Si 0.01 -0.00 5.63", "Si -1.92 -1.11 6.42", "Si -7.69 2.21 8.82", "Si -3.88 4.46 9.56", "H -3.90 4.50 11.07", "Si -3.84 4.44 2.50 held", "H -3.84 4.44 1.00 held", "Si -5.77 3.33 3.28 held", "Si -1.92 3.33 5.64", "Si -3.84 2.22 6.46", "Si -5.78 -1.14 8.76", "Si -1.93 1.10 9.60", "C -1.75 1.06 11.46", "C -2.31 1.91 12.35", "C -1.98 1.92 13.81", "C -0.90 2.98 14.14", "C -0.51 2.99 15.62", "C 0.67 3.91 15.92", "C 1.05 3.95 17.40", "C 2.28 4.82 17.69", "C 2.63 4.90 19.18", "C 3.87 5.74 19.46", "C 4.21 5.85 20.94", "C 5.47 6.67 21.22", "C 5.80 6.80 22.70", "C 7.07 7.61 22.97", "C 7.40 7.74 24.46", "C 8.68 8.54 24.73", "C 9.00 8.68 26.22", "C 10.28 9.47 26.49", "C 10.60 9.62 27.98", "C 11.88 10.42 28.23", "H -1.05 0.30 11.85", "H -2.99 2.69 12.00", "H -2.89 2.14 14.41", "H -1.61 0.93 14.13", "H -1.26 3.98 13.83", "H -0.01 2.77 13.52", "H -1.38 3.29 16.24", "H -0.26 1.96 15.94", "H 1.54 3.59 15.33", "H 0.43 4.94 15.57", "H 0.19 4.32 17.99", "H 1.23 2.92 17.76", "H 2.10 5.84 17.30", "H 3.14 4.42 17.13", "H 2.78 3.88 19.58", "H 1.77 5.32 19.74", "H 3.73 6.76 19.04", "H 4.74 5.31 18.91", "H 3.36 6.30 21.49", "H 4.34 4.84 21.37", "H 6.33 6.22 20.68", "H 5.35 7.69 20.78", "H 4.95 7.27 23.23", "H 5.91 5.79 23.15", "H 7.93 7.14 22.45", "H 6.97 8.62 22.53", "H 6.55 8.22 24.98", "H 7.50 6.74 24.91", "H 8.58 9.55 24.28", "H 9.53 8.06 24.21", "H 8.15 9.16 26.74", "H 9.10 7.67 26.67", "H 10.19 10.48 26.03", "H 11.13 8.98 25.98", "H 9.75 10.10 28.49", "H 10.69 8.61 28.43", "H 12.09 10.52 29.31", "H 11.79 11.43 27.81", "H 12.75 9.94 27.76", "C -3.79 -2.05 11.45", "C -3.29 -2.94 12.33", "C -3.06 -2.65 13.78", "C -1.60 -2.24 14.05", "C -1.36 -1.83 15.51", "C 0.03 -1.25 15.75", "C 0.27 -0.85 17.20", "C 1.63 -0.20 17.44", "C 1.90 0.13 18.91", "C 3.25 0.80 19.15", "C 3.53 1.10 20.62", "C 4.88 1.79 20.85", "C 5.17 2.06 22.33", "C 6.51 2.76 22.56", "C 6.80 3.02 24.04", "C 8.13 3.73 24.29", "C 8.43 3.96 25.77", "C 9.75 4.68 26.02", "C 10.05 4.91 27.50", "C 11.38 5.62 27.73", "H -4.11 -1.07 11.86", "H -2.94 -3.92 11.97", "H -3.73 -1.83 14.11", "H -3.30 -3.54 14.40", "H -1.35 -1.39 13.39", "H -0.92 -3.06 13.77", "H -2.13 -1.08 15.81", "H -1.52 -2.70 16.17", "H 0.79 -1.98 15.43", "H 0.17 -0.36 15.10", "H -0.53 -0.16 17.54", "H 0.17 -1.75 17.85", "H 1.71 0.72 16.83", "H 2.43 -0.88 17.08", "H 1.84 -0.79 19.52", "H 1.09 0.79 19.29", "H 3.30 1.74 18.56", "H 4.05 0.15 18.75", "H 2.72 1.74 21.03", "H 3.50 0.16 21.20", "H 5.69 1.16 20.43", "H 4.91 2.74 20.29", "H 4.35 2.67 22.76", "H 5.15 1.11 22.89", "H 7.32 2.16 22.13", "H 6.52 3.72 22.01", "H 5.98 3.62 24.48", "H 6.79 2.06 24.59", "H 8.13 4.70 23.75", "H 8.95 3.14 23.84", "H 7.60 4.55 26.22", "H 8.43 2.99 26.30", "H 9.76 5.65 25.49", "H 10.58 4.09 25.57", "H 9.23 5.50 27.95", "H 10.05 3.94 28.03", "H 11.58 5.78 28.80", "H 11.40 6.61 27.24", "H 12.22 5.04 27.32"]}, "run_times": ["rev-vdW-DF2 relaxation of a molecule in VASP, with the learned potential PET-MAD-S choosing the steps (58 atoms): 592 s on 32 vCPUs (AMD EPYC).", "single points of a molecule in VASP, in rev-vdW-DF2, optB88-vdW, BEEF-vdW (58 atoms): 453 s on 32 vCPUs (Intel Xeon).", "single points of a molecule in VASP, in r²SCAN+rVV10 (58 atoms): 410 s on 32 vCPUs (AMD EPYC).", "search over packings with the learned potential PET-MAD-S and D3, 3 runs (140 to 156 atoms): 639 to 1,965 s each on 32 vCPUs (AMD EPYC).", "rev-vdW-DF2 relaxation in VASP, with the learned potential PET-MAD-S choosing the steps, 10 runs (140 to 156 atoms): 683 to 18,577 s each on 32 vCPUs (AMD EPYC, Intel Xeon).", "rev-vdW-DF2 relaxation in VASP, with the learned potential PET-MAD-S choosing the steps, 8 runs (24 to 40 atoms): 120 to 568 s each on 16 vCPUs (AMD EPYC, Intel Xeon).", "single points in VASP, in rev-vdW-DF2, optB88-vdW, BEEF-vdW, 3 runs (140 to 156 atoms): 544 to 746 s each on 32 vCPUs (AMD EPYC).", "single points in VASP, in r²SCAN+rVV10, 6 runs (24 to 156 atoms): 255 to 985 s each on 32 vCPUs (AMD EPYC).", "single points in VASP, in rev-vdW-DF2, with spin, 3 runs (140 to 156 atoms): 623 to 980 s each on 32 vCPUs (AMD EPYC).", "single points in VASP, in rev-vdW-DF2, optB88-vdW, BEEF-vdW, 3 runs (24 to 40 atoms): 410 to 478 s each on 16 vCPUs (AMD EPYC)."]}